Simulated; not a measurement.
{"formula": "CdGa2I6", "space_group": "R3", "property": "Bader charges", "method": {"name": "r²SCAN+rVV10, with Bader's analysis of the density", "program": "our DFT code", "known_error": "In our tests on over 100 crystals, our DFT code's and VASP's mean charges of an element differed by 0.01 e in the median, and by about 0.3 e at most, in perchlorates, where our DFT code's match a calculation with all the electrons."}, "notes": ["A Bader charge is not an oxidation state: in a salt it's usually smaller, and in an alloy it also counts how the atoms share the space.", "Our own script averages the atoms' charges, and gives any maximum of the density on a bond between two like atoms of a non-metal or metalloid to those atoms.", "The values leave out spin–orbit coupling.", "The remaining notes are on the crystal's structure and ground state.", "The gap of a halide in r²SCAN+rVV10 is typically 25 to 35% too narrow, by our tests."], "structure": {"cell": {"a": 7.231, "c": 22.468}, "sites": [["Cd", "3a", 0, 0, 0], ["Ga", "3a", 0, 0, 0.2802], ["Ga", "3a", 0, 0, 0.3852], ["I", "9b", -0.0042, 0.6781, 0.9115], ["I", "9b", -0.0021, 0.3189, 0.0884]], "relaxed_in": "r²SCAN+rVV10", "starting_structure": "a guess, made by putting other elements into another crystal's structure, and relaxing or resizing it with learned potentials"}, "values": {"mean_charges_e": {"Cd": 0.9, "Ga": 0.74, "I": -0.4}, "mean_basin_volumes_Å3": {"Cd": 20.0, "Ga": 17.1, "I": 47.2}}, "ground_state": {"method": "r²SCAN+rVV10", "program": "our DFT code", "energy_above_hull_meV_per_atom": 0, "magnetic_order": "none"}, "run_times": {"this_property": ["Our DFT code, r²SCAN+rVV10 single point with Bader charges (9 atoms, 100 k-points): 70 s on 4 vCPUs (Intel Xeon)."]}}